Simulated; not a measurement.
{"formula": "CaLa2Se4", "space_group": "P2/m", "property": "effective masses", "method": {"name": "r²SCAN+rVV10 without spin–orbit coupling or phonons, as the bare bands' conductivity masses, averaged over each edge's carriers at 300 K", "program": "The DFT code and BoltzTraP2 26.3.1", "known_error": "In our tests against HSE06 with spin–orbit coupling, r²SCAN's mean masses were 8% off for the electrons of 12 semiconductors and 13% off for the holes of nine, which were mostly too light."}, "notes": ["A carrier's mass is the harmonic mean over directions.", "The distance to the next band is the least at one k-point, among the states within 0.1 eV of the edge.", "Coordinates of k are in the reciprocal axes of the conventional cell.", "The remaining notes are on the crystal's structure and ground state.", "The gap in r²SCAN+rVV10 is typically 20 to 30% too narrow, by our tests."], "caution": "The crystal's structure or ground state is in some doubt; see the notes after the results.", "structure": {"cell": {"a": 7.447, "b": 4.351, "c": 7.155, "beta": 108.93}, "sites": [["Ca", "1a", 0, 0, 0], ["La", "1f", 0, 0.5, 0.5], ["La", "1g", 0.5, 0, 0.5], ["Se", "2m", 0.24, 0, 0.7409], ["Se", "2n", 0.2513, 0.5, 0.2452]], "relaxed_in": "r²SCAN+rVV10", "starting_structure": "a guess, made by putting other elements into a structure that a learned potential had relaxed, and scaling its cell"}, "values": {"electron_mass_mₑ": 0.51, "electron_masses_by_direction_mₑ": {"along [101]": 0.35, "along b": 0.37, "along [10−1]": 3.2}, "electron_density_of_states_mass_mₑ": 0.72, "effective_density_of_conduction_states_at_300_K_per_cm3": 1.5e+19, "conduction_bottom_at": "Γ", "distance_to_the_next_conduction_band_eV": 1.25, "hole_mass_mₑ": 1.5, "hole_masses_by_direction_mₑ": {"at 15° from [101]": 0.86, "along b": 1.9, "at 13° from [10−1]": 3.2}, "hole_density_of_states_mass_mₑ": 2.6, "effective_density_of_valence_states_at_300_K_per_cm3": 1.1e+20, "valence_top_at": "near k = (0, 0.13, 0)", "distance_to_the_next_valence_band_eV": 0.06}, "ground_state": {"method": "r²SCAN+rVV10", "program": "dft", "energy_above_hull_meV_per_atom": 125, "magnetic_order": "none"}, "notes_on_the_results": {"notes": ["The remaining notes are on the crystal's structure and ground state.", "Another structure of this formula, one built by analogy with a form of SrLa₂Se₄, in space group I-42d, lies 119 meV per atom below the crystal."]}, "run_times": {"this_property": ["r²SCAN+rVV10 single point with band energies, 2 runs (7 atoms, 48 k-points): 7 s (bands at 1 k-point) and 26 s (bands at 72 k-points) on 4 vCPUs.", "r²SCAN+rVV10 single point with band energies, 4 runs (7 atoms, 48 k-points): from 11 s (bands at 293 k-points) to 13 s (bands at 320 k-points) on 16 vCPUs (AMD EPYC), summing to 46 s.", "BoltzTraP2, band interpolation and Boltzmann transport (7 atoms, 5 bands, 602 irreducible k-points): 6 s on 4 vCPUs (AMD EPYC).", "Together these used 15 vCPU-minutes."]}}